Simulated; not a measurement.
{"formula": "CrP4", "space_group": "C2/c", "property": "plasma frequency and Fermi velocity", "method": {"name": "r²SCAN", "program": "The DFT code and BoltzTraP2 26.3.1", "known_error": "In our tests on 28 metals, its plasma frequencies missed the measured ones by 13% in the median and were mostly too high, most of all in the magnets Fe and FeSn, at 1.7 and 2.6 times the measured."}, "notes": ["BoltzTraP2 interpolated the bands from 1926 irreducible k-points. The sums over the Fermi surface are at 300 K, without spin–orbit coupling. The plasma frequency is Drude's, unscreened. All electrons are taken to have one mean free path λ, which isn't calculated. Correlations that make electrons heavier are left out.", "These are the figures of the magnetic order that is given, and can change much with that order.", "The remaining notes are on the crystal's structure and ground state.", "r²SCAN can give a metal moments that are too large, or that the real one lacks, and can choose the wrong order."], "values": {"plasma_frequency_eV": 2.11, "rms_fermi_velocity_1e5_m_per_s": 3.78, "resistivity_times_mean_free_path_1e-16_ohm_m2": 47.2, "lowest_plasma_frequency_eV": 0.86, "highest_plasma_frequency_eV": 2.73, "resistivity_times_mean_free_path_along_best_axis_1e-16_ohm_m2": 32.0, "resistivity_times_mean_free_path_along_worst_axis_1e-16_ohm_m2": 168, "spin_polarisation_of_current_percent": -31}, "structure": {"cell": {"a": 5.191, "b": 10.821, "c": 16.849, "beta": 95.53}, "sites": [["Cr", "4e", 0, 0.0235, 0.25], ["Cr", "8f", 0.1622, 0.1668, 0.0884], ["P", "8f", 0.0359, 0.4819, 0.9342], ["P", "8f", 0.055, 0.1739, 0.9472], ["P", "8f", 0.1273, 0.0074, 0.3894], ["P", "8f", 0.1423, 0.3213, 0.3999], ["P", "8f", 0.2052, 0.3212, 0.7722], ["P", "8f", 0.2065, 0.3666, 0.2732]], "relaxed_in": "r²SCAN", "starting_structure": "a guess, made by putting other elements into another crystal's structure, and relaxing or resizing it with learned potentials"}, "ground_state": {"method": "r²SCAN", "program": "dft", "energy_above_hull_meV_per_atom": 0, "magnetic_order": "ferrimagnetic"}, "notes_on_the_results": {"notes": ["The plasma frequency is 2.73 eV along b, 2.28 along a and 0.86 normal to the ab plane, with a root mean square of 2.11.", "The resistivity times λ is 32.0 × 10⁻¹⁶ Ω m² along b, 37.9 at 2° from a and 168 at 2° from the normal to the ab plane, with a harmonic mean of 47.2.", "The mean plasma frequency is 1.24 eV for the majority spin and 1.71 eV for the minority spin, which add in squares. In these sums the two spins have 0.03 and 0.16 states per eV and atom, with root-mean-square velocities of 5.39 and 3.36 × 10⁵ m/s. With one relaxation time, the current's spin polarisation is 31%, in favour of the minority spin.", "The remaining notes are on the crystal's structure and ground state.", "The crystal's relaxation began in space group P-1 with 30 atoms in the primitive cell, and ended within 0.03 Å of the higher symmetry of space group C2/c."]}, "run_times": {"this_property": ["r²SCAN single point with band energies, 12 runs (30 atoms, 224 k-points, spin-polarised): from 1.9 min to 7.7 min (both of those: bands at 385 k-points) on 16 vCPUs, summing to 48 min.", "BoltzTraP2, band interpolation and Boltzmann transport, 4 runs (30 atoms, 11 bands): from 2 s (100 irreducible k-points) to 16 s (1,926 irreducible k-points) on 4 vCPUs, summing to 27 s.", "Together these used 13 vCPU-hours."]}}